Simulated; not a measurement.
{"title": "Ca dissolved in NbB₂", "series": ["Ca in conducting borides, oxides and phosphides, on a metal's site", "Guests in NbB₂, on the Nb site"], "method": "Plane-wave PAW DFT in our DFT code, in a neutral periodic cell of the ideal crystal, of fixed size, at 0 K, with no zero-point energy or spin–orbit coupling. The learned potential PET-OMat-S 1.0 proposed starting structures, and gives none of the values. r²SCAN relaxed them with quicker settings: a 2×2×2 k-mesh, a smearing of 0.2 eV, coarser grids, larger cores for a host's late metals, and plane waves that fade out around 390 eV. r²SCAN's energies are single points at those structures, on a 6×6×5 mesh (interpolated from a coarser one) with that cutoff at 390 eV and a search for lower electronic and magnetic states, and are extrapolated from a smearing of 0.1 eV to none. PBEsol, RPBE and optB86b-vdW gave single points on the coarse mesh, with spin only where r²SCAN has moments and with those structures stretched to each one's own lattice, and take r²SCAN's correction for the mesh.", "definitions": "A solution energy is that of putting one guest atom in the crystal, and is positive where that costs energy. The guest comes from face-centred cubic Ca. A removed host atom joins its own pure element (body-centred cubic Nb; α-rhombohedral B), so energies for different sites aren't for one equilibrium. A relaxation volume is by how much the defect would swell the crystal at a fixed shape (which the bulk modulus also assumes), from the cell's pressure. The strain energy is roughly what that swelling would take off the solution energy, and hasn't been taken off.", "known_errors": "These solution energies haven't been checked against measurements. In tests, a final mesh 1.6 times as dense moved 9 solution energies by 0.03 eV on average (0.9% of their size, and 0.06 eV at most). Cells of twice the size moved 15 solution energies by 0.05 eV on average (1.4% of their size, and 0.19 eV at most). VASP in our DFT code's place moved 9 solution energies by 0.01 eV on average (0.3% of their size, and 0.03 eV at most).", "host": {"name": "NbB₂", "structure": "AlB₂ type", "space_group": "P6/mmm (191)", "r²SCAN lattice constants, Å": [3.102, 3.102, 3.324], "r²SCAN bulk modulus, GPa": 297, "supercell": "192 sites, at least 12.41 Å from their images", "formation energy, eV per atom": {"r²SCAN": -0.75, "PBEsol": -0.79, "RPBE": -0.71, "optB86b-vdW": -0.74}, "r²SCAN mean Bader charges, e": {"Nb": 1.42, "B": -0.71}}, "sites": {"on the Nb site": {"solution energy, eV": {"against pure Nb": {"r²SCAN": 0.92, "PBEsol": 1.01, "RPBE": 1.2, "optB86b-vdW": 0.73}}, "agreement": "r²SCAN, PBEsol, RPBE and optB86b-vdW put it from 0.73 to 1.20 eV, a spread of 51% of r²SCAN's value.", "in r²SCAN": {"guest's nearest atoms' distances, Å": {"B": [2.47, 2.47, 2.47, 2.47, 2.47, 2.47, 2.47, 2.47, 2.47, 2.47, 2.47, 2.47], "Nb": [3.12, 3.12, 3.12, 3.12, 3.12, 3.12]}, "guest's Bader charge, e": 1.15, "guest's Bader volume, Å³": 9.4, "guest's moment, μB": 0.0, "relaxation volume, Å³": 4.3, "those distances in the perfect crystal, Å": {"B": [2.44, 2.44, 2.44, 2.44, 2.44, 2.44, 2.44, 2.44, 2.44, 2.44, 2.44, 2.44], "Nb": [3.1, 3.1, 3.1, 3.1, 3.1, 3.1]}, "guest's distance from the site, Å": 0.0, "largest move of a host atom, Å": 0.03, "strain energy of the fixed cell, eV": 0.01, "atoms around the guest (x y z from it, Å)": "B 1.56 0.90 -1.69; B -1.56 -0.90 -1.69; B 1.56 0.90 1.69; B -1.56 0.90 -1.69; B 1.56 -0.90 -1.69; B -1.56 -0.90 1.69; B 1.56 -0.90 1.69; B -1.56 0.90 1.69; B 0.00 1.80 -1.69; B 0.00 1.80 1.69; B 0.00 -1.81 1.69; B 0.00 -1.80 -1.69; Nb 3.12 0.00 0.00; Nb -1.56 2.70 0.00; Nb -1.56 -2.70 0.00; Nb -3.12 0.00 0.00; Nb 1.56 2.70 0.00; Nb 1.56 -2.70 0.00; Nb 0.00 0.00 3.36; Nb 0.00 0.00 -3.36"}}}, "notes_on_the_results": {"doubts": ["In r²SCAN this ideal crystal would gain by forming vacancies at any chemical potentials, so a real one probably differs from it, and nothing is given for an equilibrium."]}, "run_times": ["r²SCAN relaxation of the perfect supercell, in our DFT code (192 atoms): 84 s on 16 vCPUs (AMD EPYC).", "r²SCAN single points at the full cutoff, on the fine mesh with a search for lower electronic states, and on the coarse mesh, in our DFT code (192 atoms): 821 s on 16 vCPUs (AMD EPYC).", "single points in PBEsol, RPBE, optB86b-vdW, in our DFT code (192 atoms): 158 s on 8 vCPUs (AMD EPYC).", "relaxations of a reference crystal or molecule in each functional, in our DFT code, 8 runs (1 to 36 atoms): 5 to 49 s each on 8 vCPUs (AMD EPYC, Intel Xeon 6975P-C).", "a search for single sites' forms with the learned potential PET-OMat-S 1.0, which only proposes structures (192 atoms): 57 s on 4 vCPUs (Intel Xeon).", "r²SCAN relaxations of one site, in our DFT code (192 atoms): 144 s on 8 vCPUs (AMD EPYC 9755).", "r²SCAN single points at the full cutoff, on the fine mesh with a search for lower electronic states, and on the coarse mesh, in our DFT code (192 atoms): 33 s on one H100.", "single points in PBEsol, RPBE, optB86b-vdW, in our DFT code (192 atoms): 15 s on one H100."]}